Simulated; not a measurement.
{"series": "The slip by 1/3[-1 2 -1 0] on (1 0 -1 0) in hexagonal-diamond crystals", "what_changes": "the crystal", "about": "These values are gathered from the members' own records, and the series may have further members that aren't given here. A pair of members is compared in the methods that have both. The methods disagree on it if two put it in opposite orders, each by more than any stated margin, and it's otherwise too close to tell if one is within that margin. Signs are counted likewise. A percentage is null where the mean size is within the margin. Agreement between methods doesn't show that they're right.", "quantities": [{"quantity": "the highest energy on the straight path, in mJ/m²", "methods_and_checks": ["r²SCAN relaxed a member in the DFT code, with plane waves and PAW, and any other functional is a single point on that structure, scaled to its own volume but for HSE06 and TASK. The energy of slip hasn't been checked against measurements."], "members": [{"member": "Si", "r2SCAN": 1880.0, "HSE06": 2000.0, "PBEsol": 1496.0, "LDA": 1526.0}, {"member": "Ge", "note": "In HSE06 the DFT code warned of gap_may_close. That is a numerical caution on a cell with little or no gap, and not a finding.", "r2SCAN": 1475.0, "HSE06": 1581.0, "PBEsol": 1155.0, "LDA": 1197.0}], "agreement": {"margin": 5.0, "all methods": {"on_each_member's_sign": {"agree": 2, "disagree": 0}, "on_each_pair's_order": {"agree": 1, "disagree": 0}}, "HSE06 against r2SCAN": {"on_each_member's_sign": {"agree": 2, "disagree": 0}, "on_each_pair's_order": {"agree": 1, "disagree": 0}, "mean_difference": 113.0, "mean_absolute_difference_as_percent_of_the_mean_size": 6.7, "mean_absolute_difference_in_changes_between_members_as_percent_of_their_mean_size": 3.5}, "PBEsol against r2SCAN": {"on_each_member's_sign": {"agree": 2, "disagree": 0}, "on_each_pair's_order": {"agree": 1, "disagree": 0}, "mean_difference": -352.0, "mean_absolute_difference_as_percent_of_the_mean_size": 21.0, "mean_absolute_difference_in_changes_between_members_as_percent_of_their_mean_size": 15.8}, "LDA against r2SCAN": {"on_each_member's_sign": {"agree": 2, "disagree": 0}, "on_each_pair's_order": {"agree": 1, "disagree": 0}, "mean_difference": -316.0, "mean_absolute_difference_as_percent_of_the_mean_size": 18.8, "mean_absolute_difference_in_changes_between_members_as_percent_of_their_mean_size": 18.8}}}]}